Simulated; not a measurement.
{"material": "P6/mmm FeSn(0001) on F-43m InSb(111)A", "family": "metals on semiconductors and insulators", "design": {"substrate": "InSb", "film": "FeSn", "fit": 1}, "method": "One abrupt interface between two stoichiometric slabs in vacuum, at 0 K, with the film strained to the substrate. Indices are on the axes of each space group's standard setting. Each crystal was relaxed beforehand in r²SCAN+rVV10 in VASP. The learned potential PET-MAD ranked its faces and endings, and with D3 chose the arrangement, and but for magnetic metals and some other magnets set the film's thinning and inner displacements and each slab's far face, which DFT holds as they are. r²SCAN+rVV10 in our DFT code (PAW, 480 eV, dipole correction) relaxed up to 6 Å on each side of the interface, and the same atoms of each slab alone, for up to three pairs of endings. The values are those of the pair with the highest work of separation less the cost of its two cuts, which is the potential's less what the bare slabs gain in DFT. Band edges are those of the unstrained bulk crystals in HSE06, plus any spin–orbit shift from r²SCAN in VASP, lined up by the atoms' potentials in each slab's middle, and followed to the interface along any field there.", "check_against_measurements": {"summary": "The barriers were compared with published measurements on 249 pairs, whatever face was measured and with a pair's two barriers related by its measured gap, and were 0.45 eV off for electrons and 0.53 for holes (root mean square), with the largest misses on wide gaps. Their differences between two substrates under one metal beat predicting none, though for electrons only narrowly without the gaps of over 5 eV, but those between two metals on one substrate didn't: they were 0.44 eV off against 0.38, though 70% of those measured at 0.2 eV or more had the right sign. The works were compared with those of 62 pairs, mostly from liquid drops on ceramics or glass and then raised by 28% (the median by which the solid metals' calculated surface energies exceed their liquids' measured surface tensions), and were 0.76 J/m² too high on average, most of all on nitrides, SiC and diamond, and their differences were worse than predicting none (1.04 against 0.54 J/m²). The dipole is unchecked. Where two metals' barriers were calculated to differ by 0.65 eV or more, the measured difference was typically a third of that, so a ranking of metals is the calculation's, and may not hold in real contacts. The 25 electron barriers that were calculated at 0.6 eV or less, with 1.5 eV or more for holes, were 0.5 eV too low on average. About a fifth of the library was added after this comparison: most of its magnets, ordered alloys and semimetals, every crystal of over 24 atoms, and those with Pr, Nd or a noble gas. Eleven electron barriers with those metals, seven of them Cr's, were then 0.77 eV off, or 0.43 without Cr on BN, which was 2.2 eV too low. Three more were stopped unfinished.", "properties": {"electron barrier": {"bar": "missed, with an error in a change of substrate of 0.63 eV, against a bar of 0.40 and 1.31 for predicting no change", "least_change_taken_as_resolved": "0.65 eV"}, "hole barrier": {"bar": "missed, with an error in a change of substrate of 0.80 eV, against a bar of 0.40 and 1.71 for predicting no change", "least_change_taken_as_resolved": "0.8 eV"}}, "failed": {"a barrier's change between two metals on one substrate": "an error of 0.44 eV, against a bar of 0.40 and 0.38 for predicting no change", "work of separation": "an error in a change of 1.04 J/m², against a bar of 0.45 and 0.54 for predicting no change"}}, "known_limit": "Against measurements of liquid metals on crystals with a gap, this method's works of separation did worse than predicting no change. They are those of ideal, clean faces, and can be many times the measured ones, above all on diamond, SiC and nitrides. Our DFT code often warns that a k-mesh, which is shifted off Γ, lacks the crystal's symmetry. For 107 bulk crystals with that warning, the HSE06 gaps were within 0.1 eV of VASP's. Its effect on the slabs is untested.", "warnings": ["r²SCAN often makes a magnetic metal's moments too large, as it may FeSn's.", "Nothing tests how far the two crystals would react in time, or whether this interface could be grown. Other faces, endings or oxygen contents can give very different values."], "caution": "Some of these results are doubtful; see the notes after them.", "substrate": {"formula": "InSb", "space_group": "F-43m", "lattice_lengths_A": [6.528, 6.528, 6.528], "face": "(111)A", "cells_in_the_ending": 4, "outer_planes_before_relaxing": "In₃, Sb₄ at 0.9 Å", "on_the_relaxed_bare_face": "each element's outermost atom lies at a depth of 0.0 Å for In and 0.0 Å for Sb", "hse06_gap_eV": 0.09, "r2scan_rvv10_gap_without_spin_orbit_coupling_eV": 0.09, "spin_orbit_coupling_included": true, "bare_ionisation_energy_eV": 4.19, "bare_electron_affinity_eV": 4.11}, "film": {"formula": "FeSn", "space_group": "P6/mmm", "lattice_lengths_A": [5.29, 5.29, 4.48], "face": "(0001)", "cells_in_the_ending": 1, "outer_planes_before_relaxing": "Fe₃Sn, Sn₂ at 2.2 Å", "on_the_relaxed_bare_face": "each element's outermost atom lies at a depth of 0.0 Å for Sn and 0.4 Å for Fe", "note": "The lattice lengths are the unstrained crystal's, and the bare levels the strained film's.", "bare_work_function_eV": 4.79}, "fit": "3 cells of FeSn(0001) on 4 of InSb(111)A, with [01-10] along [10-1], in 73.8 Å² and 102 atoms; the film is strained by +0.8% and +0.8% in the plane and −0.8% along its normal", "values": {"electron_barrier_eV": -0.14, "hole_barrier_eV": 0.23, "work_of_separation_J_per_m2": 1.73, "shortest_distance_across_A": 2.65, "interface_dipole_eV": 0.83}, "standard_errors": {"electron_barrier_eV": 0.2, "hole_barrier_eV": 0.2, "interface_dipole_eV": 0.2}, "definitions": {"electron_barrier_eV": "The substrate's conduction edge less the Fermi level.", "hole_barrier_eV": "The Fermi level less the substrate's valence edge.", "work_of_separation_J_per_m2": "The energy to part the interface into two relaxed slabs, with the film still strained.", "shortest_distance_across_A": "The shortest distance between an atom of the substrate and one of the film.", "interface_dipole_eV": "How far joining raises the film's levels against the substrate's, from where a common vacuum level puts them.", "standard_errors": "Rough allowances for tied endings, a field in a slab, charge in r²SCAN's bands or a semimetal's gap on the k-mesh. They aren't statistical, and leave out the method's own error."}, "search": ["the learned potential PET-MAD, with D3's dispersion, relaxed 48 placings of 6 pairs of endings, and has a work of separation of 2.63 J/m² for this one", "InSb(111)A is made neutral by a partly filled outer plane, and ends, before relaxing and in 4 cells of its face, in In₃, Sb₄ at 0.9 Å", "FeSn ends, before relaxing and in one cell of its face, in Fe₃Sn, Sn₂ at 2.2 Å", "the potential has no spin, and was given Cr in place of Fe", "in the search, magnetic FeSn kept its bulk's structure throughout"], "other_endings": ["in the same DFT with InSb ending in Sb, In₄ at 2.8 Å, which ranks 0.30 J/m² behind: electron barrier −0.39 eV, hole barrier 0.48 eV, dipole +0.60 eV and work of separation 1.51 J/m², with a bare ionisation energy of 4.68 eV for InSb and Fe–Sb nearest across (its joined cell's furthest atom, of In, moved 2.23 Å; less sure, for charge in r²SCAN's own bands, a negative barrier, a rearranged joined cell and a rearranged bare slab)", "in the same DFT with InSb ending in Sb, In₄ at 2.8 Å and FeSn ending in Sn, Fe₃Sn at 2.2 Å (the cut goes through a plane of Sn₂, and leaves it partly filled, with Sn), which ranks 0.77 J/m² behind: electron barrier −0.25 eV, hole barrier 0.34 eV, dipole +0.35 eV and work of separation 1.25 J/m², with a bare ionisation energy of 4.68 eV for InSb, a bare work function of 4.69 eV for FeSn and Fe–Sb nearest across (its joined cell's furthest atom, of Sn, moved 0.40 Å; less sure, for charge in r²SCAN's own bands, a negative barrier and a rearranged bare slab)"], "bonding": "shortest distance across 2.65 Å (Fe–Sb, the film's atom first); contacts within 1.17 times their covalent radii and 0.7 Å of both atoms' shortest: Fe–Sb 16.3 per nm² at 2.65–2.82 Å, Fe–In 8.1 per nm² at 2.74–2.80 Å", "magnetism": ["bulk FeSn is ferromagnetic, with 2.5 µB on Fe and 2.4 µB for each formula unit, which came lowest from 10 collinear starts in VASP's r²SCAN before it was relaxed, by 7 meV for each magnetic atom; longer and non-collinear orders weren't tried, and the real crystal's may differ", "in our DFT code's spheres, which differ from VASP's, its magnetic atoms nearest the interface have 2.6 to 2.8 µB on Fe, against 2.9 µB on Fe at the bare face; inside the slab they have 2.6 µB on Fe", "with spins started as in the bulk, the joined cell has 66.5 µB, and its parts 66.2"], "moments_of_the_structures_atoms_bohr_magnetons": [-0.0, -0.0, -0.01, -0.02, 0.03, 0.0, -0.0, -0.0, 0.0, 0.0, -0.0, -0.01, 0.0, 0.0, -0.0, -0.0, 0.0, -0.0, -0.0, -0.0, 0.0, 0.0, 0.0, -0.0, 0.0, -0.0, 0.0, -0.0, 0.0, 0.0, 0.0, 0.0, 0.0, 0.0, 0.0, 0.0, 0.0, -0.0, 0.01, -0.0, 0.02, -0.02, -0.0, -0.03, -0.03, 0.04, -0.02, -0.02, -0.05, -0.05, 2.63, 2.63, 2.63, -0.09, -0.06, -0.05, 2.62, 2.64, 2.63, -0.08, -0.05, -0.05, 2.71, 2.65, 2.7, -0.08, -0.05, -0.05, 2.63, 2.63, 2.63, -0.09, -0.05, -0.05, 2.63, 2.64, 2.63, -0.08, -0.05, -0.05, 2.69, 2.72, 2.69, -0.08, -0.05, -0.05, 2.63, 2.63, 2.63, -0.09, -0.05, -0.05, 2.64, 2.64, 2.63, -0.08, -0.05, -0.04, 2.72, 2.75, 2.76, -0.05], "structure": {"cell_A": [[9.231, 0.0, 0.0], [-4.616, 7.995, 0.0], [0.0, 0.0, 48.0]], "symbols": "In Sb Sb Sb Sb In In In In Sb Sb Sb Sb In In In In Sb Sb Sb Sb In In In In Sb Sb Sb Sb In In In In Sb Sb Sb Sb In In In In Sb Sb Sb Sb In In In Sn Sn Fe Fe Fe Sn Sn Sn Fe Fe Fe Sn Sn Sn Fe Fe Fe Sn Sn Sn Fe Fe Fe Sn Sn Sn Fe Fe Fe Sn Sn Sn Fe Fe Fe Sn Sn Sn Fe Fe Fe Sn Sn Sn Fe Fe Fe Sn Sn Sn Fe Fe Fe Sn", "substrate_atoms": 48, "positions_from_the_learned_potential_A": [[9.19, 0.01, 6.5], [4.62, 7.98, 9.44], [-2.29, 3.99, 9.03], [0.0, 7.96, 9.04], [2.29, 4.0, 9.04], [2.42, 1.38, 10.1], [-0.0, 5.32, 10.08], [6.81, 1.38, 10.1], [4.62, 5.19, 10.09], [2.31, 1.33, 12.95], [0.0, 5.33, 12.95], [6.92, 1.33, 12.95], [4.62, 5.33, 12.95], [4.62, 2.66, 13.89], [2.31, 6.66, 13.89], [0.0, 2.66, 13.89], [-2.31, 6.66, 13.89], [4.62, 2.66, 16.72], [2.31, 6.66, 16.72], [0.0, 2.66, 16.72], [-2.31, 6.66, 16.72], [-2.31, 4.0, 17.66], [-4.62, 7.99, 17.66], [2.31, 4.0, 17.66], [0.0, 7.99, 17.66], [-2.31, 4.0, 20.49], [-4.62, 7.99, 20.49], [2.31, 4.0, 20.49], [0.0, 7.99, 20.49], [-0.0, 5.33, 21.43], [2.31, 1.33, 21.43], [4.62, 5.33, 21.43], [6.92, 1.33, 21.43], [0.05, 5.48, 24.25], [2.52, 0.99, 24.3], [4.35, 5.37, 24.29], [7.14, 1.56, 24.2], [2.19, 6.99, 25.36], [4.66, 2.68, 25.12], [-2.45, 6.28, 25.37], [0.53, 2.81, 24.98], [-4.39, 7.97, 28.2], [4.88, 2.65, 28.17], [0.22, 5.35, 28.24], [1.77, 2.67, 28.19], [-1.43, 2.64, 27.14], [1.8, 7.9, 28.07], [-2.8, 5.38, 28.08], [1.78, 2.65, 41.5], [0.24, 5.32, 41.5], [3.32, 2.65, 39.28], [1.01, 6.65, 39.28], [1.01, 3.98, 39.28], [3.32, 5.32, 39.28], [1.78, 2.65, 37.06], [0.24, 5.32, 37.06], [3.32, 2.65, 34.83], [1.01, 6.65, 34.83], [1.01, 3.98, 34.83], [3.32, 5.32, 34.83], [1.78, 2.65, 32.61], [0.24, 5.32, 32.61], [3.32, 2.65, 30.39], [1.01, 6.65, 30.39], [1.01, 3.98, 30.39], [3.32, 5.32, 30.39], [-2.84, 5.32, 41.5], [-4.38, 7.98, 41.5], [-1.3, 5.32, 39.28], [1.01, 1.32, 39.28], [-3.61, 6.65, 39.28], [-1.3, 7.98, 39.28], [-2.84, 5.32, 37.06], [-4.38, 7.98, 37.06], [-1.3, 5.32, 34.83], [1.01, 1.32, 34.83], [-3.61, 6.65, 34.83], [-1.3, 7.98, 34.83], [-2.84, 5.32, 32.61], [-4.38, 7.98, 32.61], [-1.3, 5.32, 30.39], [1.01, 1.32, 30.39], [-3.61, 6.65, 30.39], [-1.3, 7.98, 30.39], [1.78, 7.98, 41.5], [4.85, 2.65, 41.5], [3.32, 7.98, 39.28], [5.62, 3.98, 39.28], [5.62, 1.32, 39.28], [-1.3, 2.65, 39.28], [1.78, 7.98, 37.06], [4.85, 2.65, 37.06], [3.32, 7.98, 34.83], [5.62, 3.98, 34.83], [5.62, 1.32, 34.83], [-1.3, 2.65, 34.83], [1.78, 7.98, 32.61], [4.85, 2.65, 32.61], [3.32, 7.98, 30.39], [5.62, 3.98, 30.39], [5.62, 1.32, 30.39], [-1.3, 2.65, 30.39]], "relaxed_positions_A": [[9.19, 0.01, 6.5], [4.62, 7.98, 9.44], [-2.29, 3.99, 9.03], [0.0, 7.96, 9.04], [2.29, 4.0, 9.04], [2.42, 1.38, 10.1], [-0.0, 5.32, 10.08], [6.81, 1.38, 10.1], [4.62, 5.19, 10.09], [2.31, 1.33, 12.95], [0.0, 5.33, 12.95], [6.92, 1.33, 12.95], [4.62, 5.33, 12.95], [4.62, 2.66, 13.89], [2.31, 6.66, 13.89], [0.0, 2.66, 13.89], [-2.31, 6.66, 13.89], [4.62, 2.66, 16.72], [2.31, 6.66, 16.72], [0.0, 2.66, 16.72], [-2.31, 6.66, 16.72], [-2.31, 4.0, 17.66], [-4.62, 7.99, 17.66], [2.31, 4.0, 17.66], [0.0, 7.99, 17.66], [-2.31, 4.0, 20.49], [-4.62, 7.99, 20.49], [2.31, 4.0, 20.49], [0.0, 7.99, 20.49], [0.0, 5.33, 21.43], [2.31, 1.33, 21.43], [4.62, 5.33, 21.43], [6.92, 1.33, 21.43], [0.03, 5.51, 24.26], [2.4, 1.01, 24.31], [4.34, 5.39, 24.28], [7.0, 1.54, 24.2], [2.21, 6.98, 25.41], [4.54, 2.69, 25.11], [-2.46, 6.29, 25.41], [0.31, 2.79, 24.85], [-4.37, 8.0, 28.2], [4.99, 2.64, 28.09], [0.26, 5.3, 28.27], [1.88, 2.68, 28.19], [-1.32, 2.66, 27.25], [1.81, 7.86, 28.11], [-2.79, 5.41, 28.11], [1.8, 2.65, 41.57], [0.26, 5.31, 41.57], [3.34, 2.65, 39.35], [1.03, 6.64, 39.35], [1.03, 3.98, 39.35], [3.34, 5.31, 39.35], [1.8, 2.65, 37.13], [0.26, 5.31, 37.13], [3.34, 2.65, 34.91], [1.03, 6.64, 34.91], [1.03, 3.98, 34.91], [3.34, 5.31, 34.91], [1.82, 2.65, 32.68], [0.26, 5.31, 32.68], [3.37, 2.65, 30.39], [1.03, 6.64, 30.44], [1.06, 3.96, 30.44], [3.34, 5.33, 30.53], [-2.81, 5.31, 41.57], [-4.35, 7.98, 41.57], [-1.27, 5.31, 39.35], [1.03, 1.31, 39.35], [-3.58, 6.64, 39.35], [-1.27, 7.98, 39.35], [-2.81, 5.31, 37.13], [-4.35, 7.98, 37.13], [-1.27, 5.31, 34.91], [1.03, 1.31, 34.91], [-3.58, 6.64, 34.91], [-1.27, 7.98, 34.91], [-2.82, 5.32, 32.67], [-4.35, 7.98, 32.67], [-1.28, 5.3, 30.44], [1.06, 1.33, 30.41], [-3.59, 6.66, 30.41], [-1.27, 7.96, 30.51], [1.8, 7.98, 41.57], [4.88, 2.65, 41.57], [3.34, 7.98, 39.35], [5.65, 3.98, 39.35], [5.65, 1.31, 39.35], [-1.27, 2.65, 39.35], [1.8, 7.98, 37.13], [4.88, 2.65, 37.13], [3.34, 7.98, 34.91], [5.65, 3.98, 34.91], [5.65, 1.31, 34.91], [-1.27, 2.65, 34.91], [1.8, 7.98, 32.66], [4.88, 2.65, 32.65], [3.34, 7.98, 30.42], [5.66, 4.0, 30.38], [5.66, 1.3, 30.38], [-1.27, 2.65, 30.6]], "largest_force_eV_per_A": 0.067}, "notes_on_the_results": {"warnings": ["Alone, the slab of InSb carries a field, by which its bare levels were moved 0.19 eV.", "Alone, the slab of InSb has states deep in its gap, as a face that isn't fully reconstructed does. Its bare levels, the dipole and the work may therefore be far from a real surface's, and so may the line-up where the crystals hardly bond.", "r²SCAN inverts InSb's bands, at least with spin–orbit coupling, so its shifts are those of its p and s levels at Γ, which were told apart once beforehand. Its edges are less sure for that.", "The Fermi level has reached r²SCAN's own conduction band, whose carriers hold it back, so the barriers are less sure. The edges are read just behind the relaxed atoms.", "A negative barrier's size isn't reliable, since the edges were corrected after the charge had settled, and the k-mesh misses the band's extremum. It means that there is little or no barrier, and that the other is about the gap.", "Real FeSn is an antiferromagnet, whose ferromagnetic layers alternate in direction.", "The joined cell has rearranged, moving an atom of In in InSb by 4.5 Å, and another search could end elsewhere.", "The crystals have begun to react or mix, and the values include that. These atoms have lost at least half of their shortest bonds to their own crystal, and are bonded to the other: 1 Sb of InSb (from In to Fe)."]}, "run_times": ["structure search with the learned potential PET-MAD and D3 (102 atoms): 203 s on 16 vCPUs (Intel Xeon).", "r²SCAN+rVV10 potentials and edges of a bulk crystal in our DFT code (2 atoms): 5 s on 16 vCPUs (AMD EPYC).", "HSE06 band edges of a bulk crystal in our DFT code (2 atoms): 6 s on 16 vCPUs (AMD EPYC).", "r²SCAN+rVV10 relaxation of a slab in our DFT code, 7 runs (48 to 102 atoms): 62 to 2,310 s each on 16 vCPUs (Intel Xeon).", "r²SCAN+rVV10 single point of a slab in our DFT code, 3 runs (102 atoms): 264 to 1,278 s each on 60 vCPUs (AMD EPYC, Intel Xeon).", "r²SCAN+rVV10 single point of a slab in our DFT code, 4 runs (48 to 54 atoms): 151 to 669 s each on 16 vCPUs (Intel Xeon)."]}